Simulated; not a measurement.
{"material": "I4/mmm Pt₂Si(112) on P4₂/mnm SnO₂(100)", "family": "metals on semiconductors and insulators", "design": {"substrate": "SnO2", "film": "Pt2Si", "fit": 1}, "method": "One abrupt interface between two stoichiometric slabs in vacuum, at 0 K, with the film strained to the substrate. Indices are on the axes of each space group's standard setting. Each crystal was relaxed beforehand in r²SCAN+rVV10 in VASP. The learned potential PET-MAD ranked its faces and endings, and with D3 chose the arrangement, and but for magnetic metals and some other magnets set the film's thinning and inner displacements and each slab's far face, which DFT holds as they are. r²SCAN+rVV10 in our DFT code (PAW, 480 eV, dipole correction) relaxed up to 6 Å on each side of the interface, and the same atoms of each slab alone, for up to three pairs of endings. The values are those of the pair with the highest work of separation less the cost of its two cuts, which is the potential's less what the bare slabs gain in DFT. Band edges are those of the unstrained bulk crystals in HSE06, plus any spin–orbit shift from r²SCAN in VASP, lined up by the atoms' potentials in each slab's middle, and followed to the interface along any field there.", "check_against_measurements": {"summary": "The barriers were compared with published measurements on 249 pairs, whatever face was measured and with a pair's two barriers related by its measured gap, and were 0.45 eV off for electrons and 0.53 for holes (root mean square), with the largest misses on wide gaps. Their differences between two substrates under one metal beat predicting none, though for electrons only narrowly without the gaps of over 5 eV, but those between two metals on one substrate didn't: they were 0.44 eV off against 0.38, though 70% of those measured at 0.2 eV or more had the right sign. The works were compared with those of 62 pairs, mostly from liquid drops on ceramics or glass and then raised by 28% (the median by which the solid metals' calculated surface energies exceed their liquids' measured surface tensions), and were 0.76 J/m² too high on average, most of all on nitrides, SiC and diamond, and their differences were worse than predicting none (1.04 against 0.54 J/m²). The dipole is unchecked. Where two metals' barriers were calculated to differ by 0.65 eV or more, the measured difference was typically a third of that, so a ranking of metals is the calculation's, and may not hold in real contacts. The 25 electron barriers that were calculated at 0.6 eV or less, with 1.5 eV or more for holes, were 0.5 eV too low on average. About a fifth of the library was added after this comparison: most of its magnets, ordered alloys and semimetals, every crystal of over 24 atoms, and those with Pr, Nd or a noble gas. Eleven electron barriers with those metals, seven of them Cr's, were then 0.77 eV off, or 0.43 without Cr on BN, which was 2.2 eV too low. Three more were stopped unfinished.", "properties": {"electron barrier": {"bar": "missed, with an error in a change of substrate of 0.63 eV, against a bar of 0.40 and 1.31 for predicting no change", "least_change_taken_as_resolved": "0.65 eV"}, "hole barrier": {"bar": "missed, with an error in a change of substrate of 0.80 eV, against a bar of 0.40 and 1.71 for predicting no change", "least_change_taken_as_resolved": "0.8 eV"}}, "failed": {"a barrier's change between two metals on one substrate": "an error of 0.44 eV, against a bar of 0.40 and 0.38 for predicting no change", "work of separation": "an error in a change of 1.04 J/m², against a bar of 0.45 and 0.54 for predicting no change"}}, "known_limit": "Against measurements of liquid metals on crystals with a gap, this method's works of separation did worse than predicting no change. They are those of ideal, clean faces, and can be many times the measured ones, above all on diamond, SiC and nitrides.", "warnings": ["Nothing tests how far the two crystals would react in time, or whether this interface could be grown. Other faces, endings or oxygen contents can give very different values."], "caution": "Some of these results are doubtful; see the notes after them.", "substrate": {"formula": "SnO2", "space_group": "P4_2/mnm", "lattice_lengths_A": [4.752, 4.752, 3.205], "face": "(100)", "cells_in_the_ending": 1, "outer_planes_before_relaxing": "O, Sn at 0.9 Å, O at 1.8 Å, O at 2.4 Å", "on_the_relaxed_bare_face": "each element's outermost atom lies at a depth of 0.0 Å for O and 1.0 Å for Sn", "hse06_gap_eV": 2.85, "r2scan_rvv10_gap_without_spin_orbit_coupling_eV": 1.75, "spin_orbit_coupling_included": true, "bare_ionisation_energy_eV": 9.28, "bare_electron_affinity_eV": 6.43}, "film": {"formula": "Pt2Si", "space_group": "I4/mmm", "lattice_lengths_A": [3.938, 3.938, 5.954], "face": "(112)", "cells_in_the_ending": 1, "outer_planes_before_relaxing": "Pt₂Si, Pt₂Si at 2.0 Å", "on_the_relaxed_bare_face": "each element's outermost atom lies at a depth of 0.0 Å for Si and 0.1 Å for Pt", "note": "The lattice lengths are the unstrained crystal's, and the bare levels the strained film's.", "bare_work_function_eV": 5.34}, "fit": "2 cells of Pt₂Si(112) on 3 of SnO₂(100), with [1-10] along [01-1], in 45.7 Å² and 108 atoms; the film is strained by +3.7% and −3.0% in the plane and +0.0% along its normal", "values": {"electron_barrier_eV": 0.04, "hole_barrier_eV": 2.82, "work_of_separation_J_per_m2": 1.43, "shortest_distance_across_A": 1.7, "interface_dipole_eV": -1.13}, "standard_errors": {"electron_barrier_eV": 0.2, "hole_barrier_eV": 0.2, "interface_dipole_eV": 0.2}, "definitions": {"electron_barrier_eV": "The substrate's conduction edge less the Fermi level.", "hole_barrier_eV": "The Fermi level less the substrate's valence edge.", "work_of_separation_J_per_m2": "The energy to part the interface into two relaxed slabs, with the film still strained.", "shortest_distance_across_A": "The shortest distance between an atom of the substrate and one of the film.", "interface_dipole_eV": "How far joining raises the film's levels against the substrate's, from where a common vacuum level puts them.", "standard_errors": "Rough allowances for tied endings, a field in a slab, charge in r²SCAN's bands or a semimetal's gap on the k-mesh. They aren't statistical, and leave out the method's own error."}, "search": ["the learned potential PET-MAD, with D3's dispersion, relaxed 32 placings, and has a work of separation of 1.45 J/m² for this one", "SnO₂ ends, before relaxing and in one cell of its face, in O, Sn at 0.9 Å, O at 1.8 Å, O at 2.4 Å", "Pt₂Si ends, before relaxing and in one cell of its face, in Pt₂Si, Pt₂Si at 2.0 Å"], "other_endings": [], "bonding": "shortest distance across 1.70 Å (Si–O, the film's atom first); contacts within 1.17 times their covalent radii and 0.7 Å of both atoms' shortest: Si–O 2.2 per nm² at 1.70 Å, Pt–O 4.4 per nm² at 2.12 Å, Pt–Sn 4.4 per nm² at 2.80–2.81 Å", "structure": {"cell_A": [[3.205, 4.752, 0.0], [-6.41, 4.752, 0.0], [0.0, 0.0, 44.8]], "symbols": "O Sn O O Sn O O Sn O O Sn O O Sn O O Sn O O Sn O O Sn O O Sn O O Sn O O Sn O O Sn O O Sn O O Sn O O Sn O O Sn O O Sn O O Sn O O Sn O O Sn O O Sn O O Sn O O Sn O O Sn O Pt Pt Si Pt Pt Si Pt Pt Si Pt Pt Si Pt Pt Si Pt Pt Si Pt Pt Si Pt Pt Si Pt Pt Si Pt Pt Si Pt Pt Si Pt Pt Si", "substrate_atoms": 72, "positions_from_the_learned_potential_A": [[-3.21, 6.48, 7.18], [-1.6, 7.07, 8.22], [-3.2, 8.18, 9.08], [-1.6, 5.72, 9.73], [-3.21, 4.76, 10.62], [-4.81, 3.82, 11.53], [-3.2, 6.2, 12.08], [-1.6, 7.13, 12.99], [-3.2, 8.05, 13.91], [-1.6, 5.68, 14.44], [-3.2, 4.75, 15.37], [-4.81, 3.83, 16.29], [-3.2, 6.2, 16.82], [-1.6, 7.13, 17.74], [-3.2, 8.05, 18.67], [-1.6, 5.68, 19.2], [-3.2, 4.75, 20.12], [-4.8, 3.81, 21.04], [-3.2, 6.15, 21.6], [-1.58, 7.09, 22.48], [-3.22, 8.07, 23.2], [-1.64, 5.74, 24.07], [-3.23, 4.73, 25.06], [-1.77, 8.37, 25.55], [-0.0, 1.73, 7.18], [-4.81, 7.07, 8.22], [0.0, 3.43, 9.08], [-4.81, 5.72, 9.73], [-0.0, 0.01, 10.62], [1.6, 3.82, 11.53], [0.0, 1.45, 12.08], [1.6, 2.38, 12.99], [0.0, 3.3, 13.91], [-4.81, 5.68, 14.44], [0.0, 0.0, 15.37], [1.6, 3.83, 16.29], [-0.0, 1.45, 16.82], [1.6, 2.38, 17.74], [0.0, 3.3, 18.67], [-4.81, 5.68, 19.2], [0.0, 0.0, 20.12], [1.59, 3.8, 21.0], [-0.05, 1.4, 21.67], [1.58, 2.36, 22.43], [0.05, 3.41, 23.4], [-4.79, 5.79, 24.04], [-3.18, 9.45, 24.58], [1.74, 3.65, 25.59], [-0.0, 6.48, 7.18], [-1.6, 2.32, 8.22], [-3.2, 3.43, 9.08], [1.6, 5.72, 9.73], [-0.0, 4.76, 10.62], [-1.6, 3.82, 11.53], [0.0, 6.2, 12.08], [-1.6, 2.38, 12.99], [-3.2, 3.3, 13.91], [1.6, 5.68, 14.44], [-0.0, 4.75, 15.37], [-1.6, 3.83, 16.29], [0.0, 6.2, 16.82], [-1.6, 2.38, 17.74], [-3.2, 3.3, 18.67], [1.6, 5.68, 19.2], [-0.0, 4.75, 20.12], [-1.6, 3.85, 21.06], [0.05, 6.18, 21.65], [-1.6, 2.49, 22.56], [-3.24, 3.36, 23.47], [1.63, 5.8, 24.09], [-0.01, 4.83, 24.95], [-1.54, 3.64, 25.69], [2.45, 4.62, 37.52], [0.82, 2.15, 37.52], [-1.57, 2.2, 37.62], [-0.77, 3.39, 35.55], [0.85, 5.75, 35.55], [1.64, 3.38, 35.65], [2.44, 4.56, 33.57], [0.87, 2.18, 33.57], [-1.55, 2.18, 33.57], [-0.75, 3.35, 31.56], [0.89, 5.72, 31.57], [1.65, 3.37, 31.53], [2.44, 4.53, 29.51], [0.88, 2.16, 29.52], [-1.53, 2.11, 29.51], [-0.76, 3.02, 27.52], [0.6, 5.52, 27.59], [1.66, 3.32, 27.25], [-0.75, 7.0, 37.52], [-2.38, 4.53, 37.52], [-4.77, 4.58, 37.62], [-3.97, 5.77, 35.55], [-2.36, 8.12, 35.55], [-1.56, 5.76, 35.65], [-0.76, 6.94, 33.57], [-2.34, 4.56, 33.57], [-4.75, 4.56, 33.57], [-3.97, 5.78, 31.57], [-2.35, 8.15, 31.59], [-1.54, 5.73, 31.58], [-0.72, 7.02, 29.69], [-2.28, 4.56, 29.58], [-4.72, 4.62, 29.55], [-3.88, 5.85, 27.5], [-2.29, 8.33, 27.57], [-1.62, 6.01, 27.73]], "relaxed_positions_A": [[-3.21, 6.48, 7.18], [-1.6, 7.07, 8.22], [-3.2, 8.18, 9.08], [-1.6, 5.72, 9.73], [-3.21, 4.76, 10.62], [-4.81, 3.82, 11.53], [-3.2, 6.2, 12.08], [-1.6, 7.13, 12.99], [-3.2, 8.05, 13.91], [-1.6, 5.68, 14.44], [-3.2, 4.75, 15.37], [-4.81, 3.83, 16.29], [-3.2, 6.2, 16.82], [-1.6, 7.13, 17.74], [-3.2, 8.05, 18.67], [-1.6, 5.68, 19.2], [-3.2, 4.75, 20.12], [-4.8, 3.8, 21.01], [-3.2, 6.16, 21.58], [-1.58, 7.09, 22.48], [-3.21, 8.11, 23.18], [-1.64, 5.74, 24.05], [-3.22, 4.72, 25.06], [-1.76, 8.36, 25.55], [-0.0, 1.73, 7.18], [-4.81, 7.07, 8.22], [0.0, 3.43, 9.08], [-4.81, 5.72, 9.73], [-0.0, 0.01, 10.62], [1.6, 3.82, 11.53], [0.0, 1.45, 12.08], [1.6, 2.38, 12.99], [0.0, 3.3, 13.91], [-4.81, 5.68, 14.44], [0.0, 0.0, 15.37], [1.6, 3.83, 16.29], [0.0, 1.45, 16.82], [1.6, 2.38, 17.74], [0.0, 3.3, 18.67], [-4.81, 5.68, 19.2], [0.0, 0.0, 20.12], [1.59, 3.79, 20.98], [-0.04, 1.41, 21.63], [1.58, 2.37, 22.44], [0.04, 3.42, 23.37], [-4.79, 5.78, 24.02], [-3.18, 9.44, 24.62], [1.74, 3.62, 25.58], [-0.0, 6.48, 7.18], [-1.6, 2.32, 8.22], [-3.2, 3.43, 9.08], [1.6, 5.72, 9.73], [-0.0, 4.76, 10.62], [-1.6, 3.82, 11.53], [0.0, 6.2, 12.08], [-1.6, 2.38, 12.99], [-3.2, 3.3, 13.91], [1.6, 5.68, 14.44], [0.0, 4.75, 15.37], [-1.6, 3.83, 16.29], [0.0, 6.2, 16.82], [-1.6, 2.38, 17.74], [-3.2, 3.3, 18.67], [1.6, 5.68, 19.2], [0.0, 4.75, 20.12], [-1.6, 3.83, 21.03], [0.04, 6.19, 21.62], [-1.6, 2.47, 22.56], [-3.23, 3.36, 23.43], [1.64, 5.79, 24.06], [-0.01, 4.82, 24.94], [-1.55, 3.62, 25.66], [2.43, 4.6, 37.53], [0.8, 2.13, 37.53], [-1.58, 2.18, 37.63], [-0.79, 3.37, 35.56], [0.83, 5.73, 35.56], [1.63, 3.36, 35.66], [2.42, 4.54, 33.58], [0.85, 2.16, 33.58], [-1.57, 2.16, 33.58], [-0.78, 3.33, 31.57], [0.86, 5.7, 31.57], [1.63, 3.35, 31.54], [2.41, 4.51, 29.53], [0.86, 2.15, 29.55], [-1.54, 2.08, 29.53], [-0.78, 3.04, 27.55], [0.64, 5.53, 27.58], [1.66, 3.32, 27.24], [-0.77, 6.98, 37.53], [-2.4, 4.51, 37.53], [-4.79, 4.56, 37.63], [-3.99, 5.75, 35.56], [-2.37, 8.1, 35.56], [-1.58, 5.74, 35.66], [-0.78, 6.92, 33.58], [-2.36, 4.54, 33.58], [-4.77, 4.54, 33.58], [-3.97, 5.76, 31.58], [-2.37, 8.13, 31.58], [-1.56, 5.72, 31.57], [-0.74, 6.99, 29.67], [-2.31, 4.53, 29.57], [-4.75, 4.61, 29.57], [-3.91, 5.85, 27.53], [-2.27, 8.29, 27.61], [-1.62, 5.93, 27.7]], "largest_force_eV_per_A": 0.052}, "notes_on_the_results": {"warnings": ["The Fermi level has reached r²SCAN's own conduction band, whose carriers hold it back, so the barriers are less sure. The edges are read just behind the relaxed atoms."]}, "run_times": ["structure search with the learned potential PET-MAD and D3 (108 atoms): 247 s on 16 vCPUs (AMD EPYC).", "r²SCAN+rVV10 potentials and edges of a bulk crystal in our DFT code (6 atoms): 6 s on 16 vCPUs (Intel Xeon).", "HSE06 band edges of a bulk crystal in our DFT code (6 atoms): 5 s on 16 vCPUs (AMD EPYC).", "r²SCAN+rVV10 relaxation of a slab in our DFT code, 3 runs (36 to 108 atoms): 44 to 219 s each on 16 vCPUs (AMD EPYC).", "r²SCAN+rVV10 single point of a slab in our DFT code, 3 runs (36 to 108 atoms): 27 to 195 s each on 16 vCPUs (AMD EPYC)."]}